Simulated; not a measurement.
{"material": "C2/m Ga₄GeO₈(001) on Fm-3m PbS(100)", "family": "junctions of semiconductors and insulators", "design": {"substrate": "PbS", "film": "Ga4GeO8", "fit": 1}, "method": "One abrupt interface between two stoichiometric slabs in vacuum, at 0 K, with the film strained to the substrate. Indices are on the axes of each space group's standard setting. Each crystal was relaxed beforehand in r²SCAN+rVV10 in VASP. The learned potential PET-MAD ranked its faces and endings, and with D3 chose the arrangement, and but for magnetic metals and some other magnets set the film's thinning and inner displacements and each slab's far face, which DFT holds as they are. r²SCAN+rVV10 in our DFT code (PAW, 480 eV, dipole correction) relaxed up to 6 Å on each side of the interface, and the same atoms of each slab alone, for up to three pairs of endings. The values are those of the pair with the highest work of separation less the cost of its two cuts, which is the potential's less what the bare slabs gain in DFT. Band edges are those of the unstrained bulk crystals in HSE06, plus any spin–orbit shift, lined up by the atoms' potentials in each slab's middle, and followed to the interface along any field there. The spin–orbit shifts of PbS are HSE06's own, on that build. They're how far the whole zone's edges move, against the mean potential, when the coupling is turned on. The spin–orbit shifts of Ga₄GeO₈ are from r²SCAN in VASP.", "check_against_measurements": {"summary": "The valence offsets were compared with published measurements on 103 pairs, whatever face was measured, and the conduction offsets on 40, many of them derived from measured gaps. They were 0.91 and 0.93 eV off (root mean square). Half of the valence offsets were within 0.38 eV, but 19 missed by over 1 eV, and the worst by 3.9 eV. Sorted afterwards, those with a face that is said to be made neutral by a partly filled plane, or with a warning of a field, did no better than predicting no change, and those with a gap of over 6 eV were about 1.2 eV off. The work and the dipole are unchecked. About a fifth of the library was added after this comparison: most of its magnets, ordered alloys and semimetals, every crystal of over 24 atoms, and those with Pr, Nd or a noble gas.", "properties": {"valence offset": {"bar": "missed, with a mean error in a change of 0.92 eV, against a bar of 0.35 and 1.76 for predicting no change", "least_change_taken_as_resolved": "0.95 eV"}, "conduction offset": {"bar": "missed, with a mean error in a change of 0.70 eV, against a bar of 0.35 and 1.42 for predicting no change", "least_change_taken_as_resolved": "0.95 eV"}}}, "known_limit": "Our DFT code often warns that a k-mesh, which is shifted off Γ, lacks the crystal's symmetry. For 107 bulk crystals with that warning, the HSE06 gaps were within 0.1 eV of VASP's. Its effect on the slabs is untested.", "warnings": ["Nothing tests how far the two crystals would react in time, or whether this interface could be grown. Other faces, endings or oxygen contents can give very different values."], "caution": "Some of these results are doubtful; see the notes after them.", "substrate": {"formula": "PbS", "space_group": "Fm-3m", "lattice_lengths_A": [5.944, 5.944, 5.944], "face": "(100)", "cells_in_the_ending": 1, "outer_planes_before_relaxing": "PbS, PbS at 3.0 Å", "on_the_relaxed_bare_face": "each element's outermost atom lies at a depth of 0.0 Å for Pb and 0.0 Å for S", "hse06_gap_eV": 0.3, "r2scan_rvv10_gap_without_spin_orbit_coupling_eV": 0.59, "spin_orbit_coupling_included": true, "bare_ionisation_energy_eV": 4.41, "bare_electron_affinity_eV": 4.1}, "film": {"formula": "Ga4GeO8", "space_group": "C2/m", "lattice_lengths_A": [12.183, 3.007, 9.402], "face": "(001)", "cells_in_the_ending": 1, "outer_planes_before_relaxing": "O, Ga at 0.8 Å, GaO at 1.3 Å, O at 1.9 Å", "on_the_relaxed_bare_face": "each element's outermost atom lies at a depth of 0.0 Å for O, 0.9 Å for Ga and 3.6 Å for Ge", "note": "The lattice lengths are the unstrained crystal's, and the bare levels the strained film's.", "hse06_gap_eV": 4.25, "r2scan_rvv10_gap_without_spin_orbit_coupling_eV": 3.02, "spin_orbit_coupling_included": true, "bare_ionisation_energy_eV": 9.3, "bare_electron_affinity_eV": 5.05}, "fit": "4 cells of Ga₄GeO₈(001) on 4 of PbS(100), with [010] along [001], in 70.7 Å² and 220 atoms; the film is strained by −1.2% and −2.4% in the plane and +1.4% along its normal", "values": {"valence_offset_eV": -4.41, "conduction_offset_eV": -0.47, "work_of_separation_J_per_m2": 0.47, "shortest_distance_across_A": 2.82, "interface_dipole_eV": 0.48, "alignment": "a broken gap (type III), with the lower conduction edge in Ga₄GeO₈ and the higher valence edge in PbS"}, "standard_errors": {"valence_offset_eV": 0.2, "conduction_offset_eV": 0.2, "interface_dipole_eV": 0.2}, "definitions": {"valence_offset_eV": "The film's valence edge less the substrate's.", "conduction_offset_eV": "The film's conduction edge less the substrate's.", "work_of_separation_J_per_m2": "The energy to part the interface into two relaxed slabs, with the film still strained.", "shortest_distance_across_A": "The shortest distance between an atom of the substrate and one of the film.", "interface_dipole_eV": "How far joining raises the film's levels against the substrate's, from where a common vacuum level puts them.", "standard_errors": "Rough allowances for tied endings, a field in a slab, charge in r²SCAN's bands or a semimetal's gap on the k-mesh. They aren't statistical, and leave out the method's own error."}, "search": ["the learned potential PET-MAD, with D3's dispersion, relaxed 32 placings, and has a work of separation of 0.61 J/m² for this one", "PbS ends, before relaxing and in one cell of its face, in PbS, PbS at 3.0 Å", "Ga₄GeO₈ ends, before relaxing and in one cell of its face, in O, Ga at 0.8 Å, GaO at 1.3 Å, O at 1.9 Å"], "other_endings": [], "bonding": "shortest distance across 2.82 Å (O–Pb, the film's atom first); contacts within 1.17 times their covalent radii and 0.7 Å of both atoms' shortest: none", "structure": {"cell_A": [[4.203, 4.203, 0.0], [-8.407, 8.407, 0.0], [0.0, 0.0, 60.48]], "symbols": "Pb S Pb S Pb S Pb S Pb S Pb S Pb S Pb S Pb S Pb S Pb S Pb S Pb S Pb S Pb S Pb S Pb S Pb S Pb S Pb S Pb S Pb S Pb S Pb S Pb S Pb S Pb S Pb S Pb S Pb S Pb S Pb S O Ga O Ga O O Ge O O Ga O Ga O O Ga O Ga O O Ge O O Ga O Ga O O Ga O Ga O O Ge O O Ga O Ga O O Ga O Ga O O Ge O O Ga O Ga O O Ga O Ga O O Ge O O Ga O Ga O O Ga O Ga O O Ge O O Ga O Ga O O Ga O Ga O O Ge O O Ga O Ga O O Ga O Ga O O Ge O O Ga O Ga O O Ga O Ga O O Ge O O Ga O Ga O O Ga O Ga O O Ge O O Ga O Ga O O Ga O Ga O O Ge O O Ga O Ga O O Ga O Ga O O Ge O O Ga O Ga O", "substrate_atoms": 64, "positions_from_the_learned_potential_A": [[-2.1, 6.31, 7.21], [-4.2, 4.21, 7.26], [-4.2, 4.2, 10.03], [-2.1, 6.3, 9.99], [-2.1, 6.3, 13.14], [-4.2, 4.2, 13.14], [0.0, 8.41, 16.11], [-2.1, 6.3, 16.11], [-2.1, 6.3, 19.08], [0.0, 8.41, 19.08], [0.0, 8.41, 22.06], [-2.1, 6.3, 22.06], [-2.07, 6.28, 25.15], [-4.22, 4.24, 25.14], [-0.2, 8.52, 28.03], [-2.03, 6.38, 27.91], [-6.3, 6.31, 7.21], [-4.2, 8.41, 7.26], [-4.2, 8.4, 10.03], [-6.3, 6.3, 9.99], [-6.3, 6.3, 13.14], [-4.2, 8.41, 13.14], [-4.2, 8.41, 16.11], [-6.3, 6.3, 16.11], [-2.1, 10.51, 19.08], [-4.2, 8.41, 19.08], [-4.2, 8.41, 22.06], [-2.1, 10.51, 22.06], [-6.32, 6.34, 25.13], [-4.17, 8.4, 25.12], [-4.1, 8.23, 28.06], [-6.27, 6.38, 27.85], [-6.3, 10.51, 7.21], [0.01, 0.01, 7.26], [-8.4, 8.4, 10.03], [-6.3, 10.51, 9.99], [2.1, 2.1, 13.14], [0.0, 0.0, 13.14], [0.0, 0.0, 16.11], [2.1, 2.1, 16.11], [-6.3, 10.51, 19.08], [0.0, 0.0, 19.08], [0.0, 0.0, 22.06], [-6.3, 10.51, 22.06], [-6.28, 10.48, 25.15], [4.18, 4.22, 25.15], [-0.11, 0.21, 28.02], [-6.36, 10.45, 27.91], [-2.1, 2.1, 7.21], [0.01, 4.21, 7.26], [0.0, 4.2, 10.03], [-2.1, 2.1, 9.99], [-2.1, 2.1, 13.14], [0.0, 4.2, 13.14], [-0.0, 4.2, 16.11], [-2.1, 2.1, 16.11], [2.1, 6.3, 19.08], [-0.0, 4.2, 19.08], [-0.0, 4.2, 22.06], [-2.1, 2.1, 22.06], [2.07, 6.33, 25.13], [0.02, 4.18, 25.13], [0.18, 4.1, 28.06], [2.04, 6.28, 27.85], [-1.41, 2.53, 53.27], [-2.43, 3.56, 52.22], [-3.76, 4.88, 52.56], [-1.39, 8.82, 52.32], [0.82, 6.61, 51.15], [-0.75, 1.87, 50.45], [1.68, 5.75, 49.7], [-2.22, 3.34, 49.12], [2.19, 5.23, 48.0], [-2.8, 3.94, 47.52], [-0.37, 7.81, 47.34], [-0.64, 1.76, 46.88], [-1.97, 3.08, 46.09], [-4.67, 5.8, 45.52], [1.35, 6.07, 44.72], [0.03, 7.37, 44.26], [-3.84, 4.94, 44.08], [-1.49, 2.6, 43.6], [-4.39, 5.51, 42.42], [-0.98, 2.1, 41.9], [1.37, 6.06, 41.39], [-1.54, 8.96, 40.2], [0.82, 6.63, 39.72], [-3.05, 4.19, 39.54], [-4.37, 5.49, 39.08], [1.65, 5.77, 38.29], [-1.05, 8.48, 37.72], [-1.33, 2.45, 36.93], [-2.66, 3.75, 36.47], [-0.22, 7.62, 36.29], [2.07, 5.36, 35.71], [-0.8, 8.21, 34.66], [0.55, 2.66, 34.1], [-1.19, 2.3, 33.26], [-3.84, 5.0, 32.61], [-1.61, 2.7, 31.41], [0.75, 6.68, 31.23], [-0.57, 7.97, 31.65], [-0.47, 1.64, 30.48], [-2.46, 9.89, 53.27], [-3.48, 10.91, 52.22], [3.6, 3.83, 52.56], [1.76, 3.57, 52.32], [-4.43, 9.76, 51.15], [-1.8, 9.23, 50.45], [-3.57, 8.9, 49.7], [-3.27, 10.7, 49.12], [-3.06, 8.38, 48.0], [-3.85, 11.3, 47.52], [-5.62, 10.97, 47.34], [-1.69, 9.11, 46.88], [-3.02, 10.44, 46.09], [2.68, 4.75, 45.52], [-3.9, 9.22, 44.72], [-5.23, 10.52, 44.26], [3.51, 3.89, 44.08], [-2.54, 9.96, 43.6], [2.97, 4.46, 42.42], [-2.03, 9.46, 41.9], [-3.88, 9.21, 41.39], [1.61, 3.71, 40.2], [-4.43, 9.78, 39.72], [-4.1, 11.55, 39.54], [2.98, 4.44, 39.08], [-3.6, 8.92, 38.29], [2.1, 3.23, 37.72], [-2.39, 9.8, 36.93], [-3.71, 11.1, 36.47], [-5.48, 10.77, 36.29], [-3.18, 8.51, 35.72], [2.34, 2.97, 34.68], [-4.71, 5.81, 34.1], [-2.25, 9.65, 33.25], [3.46, 3.89, 32.61], [-2.65, 10.06, 31.4], [-4.51, 9.85, 31.16], [2.54, 2.77, 31.48], [-1.58, 8.92, 30.48], [0.69, 4.63, 53.27], [-0.33, 5.66, 52.22], [-1.65, 6.98, 52.56], [-3.49, 6.72, 52.32], [-1.28, 4.5, 51.15], [1.35, 3.98, 50.45], [-0.42, 3.65, 49.7], [-0.12, 5.45, 49.12], [0.09, 3.13, 48.0], [-0.7, 6.04, 47.52], [-2.47, 5.71, 47.34], [1.46, 3.86, 46.88], [0.13, 5.19, 46.09], [-2.57, 7.9, 45.52], [-0.75, 3.97, 44.72], [-2.07, 5.27, 44.26], [-1.74, 7.04, 44.08], [0.61, 4.7, 43.6], [-2.28, 7.61, 42.42], [1.12, 4.21, 41.9], [-0.73, 3.96, 41.39], [-3.64, 6.86, 40.2], [-1.28, 4.53, 39.72], [-0.95, 6.3, 39.54], [-2.27, 7.59, 39.08], [-0.45, 3.67, 38.29], [-3.15, 6.38, 37.72], [0.77, 4.55, 36.93], [-0.56, 5.85, 36.47], [-2.32, 5.52, 36.29], [-0.04, 3.24, 35.72], [-2.92, 6.12, 34.68], [2.64, 4.76, 34.1], [0.86, 4.43, 33.34], [-1.76, 7.0, 32.62], [0.41, 4.88, 31.57], [-1.39, 4.57, 31.16], [-2.72, 5.92, 31.48], [1.48, 3.87, 30.51], [-4.56, 7.79, 53.27], [-5.58, 8.81, 52.22], [1.5, 1.73, 52.56], [-0.34, 1.46, 52.32], [-6.53, 7.66, 51.15], [-3.91, 7.13, 50.45], [-5.68, 6.8, 49.7], [-5.37, 8.6, 49.12], [-5.16, 6.28, 48.0], [-5.95, 9.2, 47.52], [-7.72, 8.87, 47.34], [-3.79, 7.01, 46.88], [-5.12, 8.34, 46.09], [0.58, 2.64, 45.52], [-6.01, 7.12, 44.72], [-7.33, 8.42, 44.26], [1.41, 1.78, 44.08], [-4.64, 7.86, 43.6], [0.87, 2.36, 42.42], [-4.14, 7.36, 41.9], [-5.98, 7.11, 41.39], [-0.49, 1.61, 40.2], [-6.54, 7.68, 39.72], [-6.2, 9.45, 39.54], [0.88, 2.34, 39.08], [-5.7, 6.82, 38.29], [-0.0, 1.12, 37.72], [-4.49, 7.7, 36.93], [-5.81, 9.0, 36.47], [-7.58, 8.67, 36.29], [-5.3, 6.4, 35.71], [0.25, 0.85, 34.66], [-2.61, 7.91, 34.1], [-4.38, 7.6, 33.34], [1.45, 1.81, 32.62], [-4.83, 8.05, 31.57], [-6.63, 7.71, 31.23], [0.48, 0.62, 31.64], [-3.82, 6.98, 30.51]], "relaxed_positions_A": [[-2.1, 6.31, 7.21], [-4.2, 4.21, 7.26], [-4.2, 4.2, 10.03], [-2.1, 6.3, 9.99], [-2.1, 6.3, 13.14], [-4.2, 4.2, 13.14], [0.0, 8.41, 16.11], [-2.1, 6.3, 16.11], [-2.1, 6.3, 19.08], [0.0, 8.41, 19.08], [0.0, 8.41, 22.06], [-2.1, 6.3, 22.06], [-2.07, 6.28, 25.14], [-4.23, 4.24, 25.16], [-0.18, 8.52, 28.0], [-2.01, 6.34, 27.97], [-6.3, 6.31, 7.21], [-4.2, 8.41, 7.26], [-4.2, 8.4, 10.03], [-6.3, 6.3, 9.99], [-6.3, 6.3, 13.14], [-4.2, 8.41, 13.14], [-4.2, 8.41, 16.11], [-6.3, 6.3, 16.11], [-2.1, 10.51, 19.08], [-4.2, 8.41, 19.08], [-4.2, 8.41, 22.06], [-2.1, 10.51, 22.06], [-6.34, 6.34, 25.11], [-4.17, 8.38, 25.13], [-4.12, 8.26, 28.0], [-6.3, 6.36, 27.88], [-6.3, 10.51, 7.21], [0.01, 0.01, 7.26], [-8.4, 8.4, 10.03], [-6.3, 10.51, 9.99], [2.1, 2.1, 13.14], [0.0, 0.0, 13.14], [0.0, 0.0, 16.11], [2.1, 2.1, 16.11], [-6.3, 10.51, 19.08], [0.0, 0.0, 19.08], [0.0, 0.0, 22.06], [-6.3, 10.51, 22.06], [-6.27, 10.48, 25.14], [4.17, 4.23, 25.16], [-0.11, 0.19, 28.0], [-6.33, 10.42, 27.97], [-2.1, 2.1, 7.21], [0.01, 4.21, 7.26], [0.0, 4.2, 10.03], [-2.1, 2.1, 9.99], [-2.1, 2.1, 13.14], [0.0, 4.2, 13.14], [0.0, 4.2, 16.11], [-2.1, 2.1, 16.11], [2.1, 6.3, 19.08], [0.0, 4.2, 19.08], [0.0, 4.2, 22.06], [-2.1, 2.1, 22.06], [2.07, 6.34, 25.11], [0.03, 4.17, 25.13], [0.15, 4.12, 28.0], [2.05, 6.3, 27.87], [-1.41, 2.52, 53.21], [-2.42, 3.55, 52.16], [-3.75, 4.87, 52.5], [-1.39, 8.81, 52.26], [0.83, 6.6, 51.09], [-0.75, 1.86, 50.39], [1.69, 5.74, 49.64], [-2.21, 3.34, 49.06], [2.2, 5.22, 47.94], [-2.79, 3.93, 47.46], [-0.36, 7.8, 47.28], [-0.63, 1.75, 46.82], [-1.96, 3.07, 46.03], [-4.67, 5.79, 45.46], [1.36, 6.06, 44.67], [0.03, 7.36, 44.2], [-3.84, 4.93, 44.02], [-1.48, 2.59, 43.54], [-4.38, 5.5, 42.36], [-0.98, 2.1, 41.84], [1.38, 6.05, 41.33], [-1.53, 8.95, 40.14], [0.83, 6.62, 39.67], [-3.04, 4.18, 39.48], [-4.36, 5.48, 39.02], [1.66, 5.76, 38.23], [-1.05, 8.47, 37.66], [-1.33, 2.44, 36.87], [-2.65, 3.74, 36.41], [-0.21, 7.61, 36.23], [2.08, 5.34, 35.69], [-0.81, 8.22, 34.63], [0.54, 2.66, 34.04], [-1.2, 2.31, 33.24], [-3.84, 5.01, 32.58], [-1.62, 2.7, 31.34], [0.74, 6.68, 31.24], [-0.56, 7.97, 31.6], [-0.45, 1.65, 30.46], [-2.46, 9.88, 53.21], [-3.48, 10.9, 52.16], [3.61, 3.82, 52.5], [1.77, 3.56, 52.26], [-4.42, 9.75, 51.09], [-1.8, 9.22, 50.39], [-3.57, 8.89, 49.64], [-3.26, 10.69, 49.06], [-3.05, 8.37, 47.94], [-3.84, 11.29, 47.46], [-5.61, 10.96, 47.28], [-1.68, 9.1, 46.82], [-3.01, 10.43, 46.03], [2.69, 4.74, 45.46], [-3.9, 9.21, 44.67], [-5.22, 10.51, 44.2], [3.52, 3.88, 44.02], [-2.53, 9.95, 43.54], [2.98, 4.45, 42.36], [-2.03, 9.45, 41.84], [-3.88, 9.2, 41.33], [1.62, 3.7, 40.14], [-4.43, 9.77, 39.67], [-4.09, 11.54, 39.48], [2.99, 4.43, 39.02], [-3.59, 8.91, 38.23], [2.11, 3.22, 37.66], [-2.38, 9.79, 36.87], [-3.7, 11.09, 36.41], [-5.47, 10.76, 36.23], [-3.17, 8.49, 35.69], [2.33, 2.98, 34.65], [-4.71, 5.82, 34.03], [-2.25, 9.66, 33.23], [3.45, 3.9, 32.57], [-2.64, 10.07, 31.33], [-4.51, 9.86, 31.16], [2.54, 2.76, 31.42], [-1.59, 8.9, 30.46], [0.7, 4.62, 53.21], [-0.32, 5.65, 52.16], [-1.65, 6.97, 52.5], [-3.49, 6.71, 52.26], [-1.27, 4.5, 51.09], [1.36, 3.97, 50.39], [-0.41, 3.64, 49.64], [-0.11, 5.44, 49.06], [0.1, 3.12, 47.94], [-0.69, 6.04, 47.46], [-2.46, 5.7, 47.28], [1.47, 3.85, 46.82], [0.14, 5.18, 46.03], [-2.56, 7.89, 45.46], [-0.74, 3.96, 44.67], [-2.07, 5.26, 44.2], [-1.73, 7.03, 44.02], [0.62, 4.69, 43.54], [-2.28, 7.6, 42.36], [1.13, 4.2, 41.84], [-0.72, 3.95, 41.33], [-3.63, 6.85, 40.14], [-1.27, 4.52, 39.67], [-0.94, 6.29, 39.48], [-2.26, 7.58, 39.02], [-0.44, 3.66, 38.23], [-3.15, 6.37, 37.66], [0.77, 4.54, 36.87], [-0.55, 5.84, 36.41], [-2.32, 5.51, 36.23], [-0.03, 3.23, 35.69], [-2.93, 6.13, 34.65], [2.64, 4.77, 34.03], [0.85, 4.44, 33.33], [-1.78, 7.01, 32.59], [0.41, 4.87, 31.53], [-1.4, 4.56, 31.16], [-2.71, 5.92, 31.41], [1.49, 3.89, 30.49], [-4.56, 7.78, 53.21], [-5.58, 8.8, 52.16], [1.51, 1.72, 52.5], [-0.33, 1.46, 52.26], [-6.53, 7.65, 51.09], [-3.9, 7.12, 50.39], [-5.67, 6.79, 49.64], [-5.37, 8.59, 49.06], [-5.15, 6.27, 47.94], [-5.95, 9.19, 47.46], [-7.71, 8.86, 47.28], [-3.78, 7.0, 46.82], [-5.11, 8.33, 46.03], [0.59, 2.63, 45.46], [-6.0, 7.11, 44.67], [-7.32, 8.41, 44.2], [1.42, 1.77, 44.02], [-4.63, 7.85, 43.54], [0.88, 2.35, 42.36], [-4.13, 7.35, 41.84], [-5.98, 7.1, 41.33], [-0.48, 1.6, 40.14], [-6.53, 7.67, 39.67], [-6.19, 9.44, 39.48], [0.89, 2.33, 39.02], [-5.7, 6.81, 38.23], [0.01, 1.11, 37.66], [-4.48, 7.69, 36.87], [-5.8, 8.99, 36.41], [-7.57, 8.66, 36.23], [-5.29, 6.39, 35.69], [0.24, 0.86, 34.63], [-2.61, 7.92, 34.04], [-4.38, 7.61, 33.33], [1.44, 1.82, 32.59], [-4.82, 8.06, 31.54], [-6.63, 7.72, 31.24], [0.49, 0.62, 31.6], [-3.85, 6.97, 30.49]], "largest_force_eV_per_A": 0.035}, "notes_on_the_results": {"warnings": ["Spin–orbit coupling may close or invert PbS's gap, so its edges may be out by a few tenths of an eV.", "In r²SCAN's narrower gaps the two crystals' bands overlap, so charge that passes between them may make the offsets too small.", "The comparison with measurements had no search of the whole zone, and took every spin–orbit shift from r²SCAN, so it doesn't test how the edges of PbS are found here."]}, "run_times": ["structure search with the learned potential PET-MAD and D3 (220 atoms): 792 s on 16 vCPUs (AMD EPYC).", "r²SCAN+rVV10 potentials and edges of a bulk crystal in our DFT code, 2 runs (2 to 13 atoms): 5 to 10 s each on 16 vCPUs (AMD EPYC, Intel Xeon).", "HSE06 band edges of a bulk crystal in our DFT code, 2 runs (2 to 13 atoms): 8 to 13 s each on 16 vCPUs (AMD EPYC, Intel Xeon).", "r²SCAN+rVV10 relaxation of a slab in our DFT code, 3 runs (64 to 220 atoms): 36 to 1,677 s each on 16 vCPUs (AMD EPYC, Intel Xeon).", "r²SCAN+rVV10 single point of a slab in our DFT code, 3 runs (64 to 220 atoms): 26 to 356 s each on 16 vCPUs (AMD EPYC, Intel Xeon).", "HSE06 band edges of PbS, at listed points and over the zone, in our DFT code (2 atoms): 9 s on 16 vCPUs (AMD EPYC).", "HSE06 band edges of PbS over the zone, without and with spin–orbit coupling, each started from r²SCAN, in our DFT code (2 atoms): 54 s on 16 vCPUs (Intel Xeon).", "HSE06 band edges of Ga₄GeO₈, at listed points and over the zone, in our DFT code (13 atoms): 13 s on 16 vCPUs (AMD EPYC)."]}